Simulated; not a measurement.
{"formula": "GaAl4P5", "space_group": "Imm2", "property": "Raman spectrum", "method": {"name": "harmonic modes at Γ, from force constants, Born charges and Raman tensors by perturbation theory in r²SCAN, with Placzek's formula for a powder's areas at 532 nm and 300 K, off resonance", "program": "The DFT code, with our own scripts for the modes, their symmetries and their areas", "known_error": "In our tests on 40 insulators, half of 110 measured Raman lines were met within 1.4%, and nine in ten within 7%; the line of largest area was the one that is measured strongest in 8 of 10 crystals (whose spectra we took from memory), and no efficiency was set against a measured one."}, "notes": ["Strongest means of largest area. Widths aren't calculated, and a narrow line may stand taller.", "Only a few kinds of bond are examined in naming a mode's motion, so it may also stretch others.", "The remaining notes are on the crystal's structure and ground state.", "The gap in r²SCAN is typically 20 to 30% too narrow, by our tests."], "caution": "Some of these results are doubtful; see the notes after them.", "structure": {"cell": {"a": 3.873, "b": 19.354, "c": 5.471}, "sites": [["Ga", "2a", 0, 0, 0], ["Al", "4d", 0, 0.1998, 0.0002], ["Al", "4d", 0, 0.4002, 0], ["P", "2b", 0, 0.5, 0.7497], ["P", "4d", 0, 0.0999, 0.7497], ["P", "4d", 0, 0.3, 0.7502]], "relaxed_in": "r²SCAN", "starting_structure": "a guess, made by putting other elements into another crystal's structure, and relaxing or resizing it with learned potentials"}, "values": {"lines_allowed_by_symmetry": 27, "strongest_line_cm-1": 436, "strongest_line_percent_of_area": 12, "strongest_line_efficiency_1e-9_per_cm_per_sr": 54, "total_efficiency_1e-9_per_cm_per_sr": 440, "lines": [{"frequency_cm-1": 98, "symmetry": "B1", "area_percent_of_strongest": 10, "kinetic_energy_and_motion": "Ga 44%, P 36%, Al 20%"}, {"frequency_cm-1": 116, "symmetry": "A2", "area_percent_of_strongest": 9, "kinetic_energy_and_motion": "P 52%, Al 48%"}, {"frequency_cm-1": 138, "symmetry": "A1", "area_percent_of_strongest": 13, "kinetic_energy_and_motion": "Ga 39%, P 33%, Al 27%"}, {"frequency_cm-1": 140, "symmetry": "B1", "area_percent_of_strongest": 4, "kinetic_energy_and_motion": "Al 44%, P 44%"}, {"frequency_cm-1": 153, "symmetry": "A2", "area_percent_of_strongest": 2, "kinetic_energy_and_motion": "Al 52%, P 48%"}, {"frequency_cm-1": 153, "symmetry": "B2", "area_percent_of_strongest": 6, "kinetic_energy_and_motion": "Ga 40%, P 32%, Al 28%"}, {"frequency_cm-1": 169, "symmetry": "B2", "area_percent_of_strongest": 2, "kinetic_energy_and_motion": "Al 45%, P 40%, Ga 15%"}, {"frequency_cm-1": 196, "symmetry": "A1", "area_percent_of_strongest": 4, "kinetic_energy_and_motion": "Al 56%, P 42%"}, {"frequency_cm-1": 226, "symmetry": "B2", "area_percent_of_strongest": 19, "kinetic_energy_and_motion": "P 49%, Al 46%"}, {"frequency_cm-1": 232, "symmetry": "A1", "area_percent_of_strongest": 33, "kinetic_energy_and_motion": "P 55%, Al 41%"}, {"frequency_cm-1": 313, "symmetry": "A1", "area_percent_of_strongest": 36, "kinetic_energy_and_motion": "Al 36%, Ga 32%, P 31%; stretches Ga–P"}, {"frequency_cm-1": 336, "symmetry": "B2", "area_percent_of_strongest": 26, "kinetic_energy_and_motion": "P 84%"}, {"frequency_cm-1": 341, "symmetry": "A1", "area_percent_of_strongest": 73, "kinetic_energy_and_motion": "P 97%"}, {"frequency_cm-1": 346, "symmetry": "B1", "area_percent_of_strongest": 93, "kinetic_energy_and_motion": "P 77%, Ga 23%; stretches Ga–P"}, {"frequency_cm-1": 353, "symmetry": "B2", "area_percent_of_strongest": 35, "kinetic_energy_and_motion": "P 79%"}, {"frequency_cm-1": 397, "symmetry": "B2", "area_percent_of_strongest": 18, "kinetic_energy_and_motion": "Al 78%, P 20%; stretches Al–P"}, {"frequency_cm-1": 412, "symmetry": "A1", "area_percent_of_strongest": 38, "kinetic_energy_and_motion": "P 50%, Al 48%; stretches Al–P"}, {"frequency_cm-1": 413, "symmetry": "A2", "area_percent_of_strongest": 2, "kinetic_energy_and_motion": "P 52%, Al 48%; stretches Al–P"}, {"frequency_cm-1": 420, "symmetry": "B1", "area_percent_of_strongest": 2, "kinetic_energy_and_motion": "Al 50%, P 50%; stretches Al–P"}, {"frequency_cm-1": 422, "symmetry": "A1", "area_percent_of_strongest": 43, "kinetic_energy_and_motion": "P 50%, Al 49%; stretches Al–P"}, {"frequency_cm-1": 426, "symmetry": "B2", "area_percent_of_strongest": 20, "kinetic_energy_and_motion": "Al 51%, P 49%; stretches Al–P"}, {"frequency_cm-1": 428, "symmetry": "A2", "area_percent_of_strongest": 6, "kinetic_energy_and_motion": "Al 52%, P 48%; stretches Al–P"}, {"frequency_cm-1": 436, "symmetry": "A1", "area_percent_of_strongest": 100, "kinetic_energy_and_motion": "Al 54%, P 46%; stretches Al–P"}, {"frequency_cm-1": 439, "symmetry": "B1", "area_percent_of_strongest": 99, "kinetic_energy_and_motion": "Al 53%, P 47%; stretches Al–P"}, {"frequency_cm-1": 441, "symmetry": "B2", "area_percent_of_strongest": 79, "kinetic_energy_and_motion": "Al 52%, P 48%; stretches Al–P"}, {"frequency_cm-1": 451, "symmetry": "A1", "area_percent_of_strongest": 24, "kinetic_energy_and_motion": "Al 52%, P 48%; stretches Al–P"}, {"frequency_cm-1": 455, "symmetry": "B2", "area_percent_of_strongest": 15, "kinetic_energy_and_motion": "P 53%, Al 47%; stretches Al–P"}], "optical_modes_by_where_symmetry_allows_them": {"Raman": "4A2", "Raman and infrared": "9A1 + 5B1 + 9B2"}, "mean_electronic_permittivity": 7.7}, "ground_state": {"method": "r²SCAN", "program": "dft", "energy_above_hull_meV_per_atom": 2, "magnetic_order": "none"}, "notes_on_the_results": {"notes": ["The line at 439 cm⁻¹ is 99% as strong as the strongest, so a small error could make them change places.", "In the vibration at 436 cm⁻¹, with the largest move of an atom taken as 0.1 Å, the first-order changes of length include −0.09 to +0.15 Å for Al–P (2.37 Å long) and −0.01 to +0.04 Å for Ga–P (2.37 Å long).", "For the three strongest lines, the sites with at least 15% of the kinetic energy are: Al2 (51%), P2 (23%) and P3 (22%) in the A1 line at 436 cm⁻¹; Al1 (27%), Al2 (26%), P2 (23%) and P3 (23%) in the B1 line at 439 cm⁻¹; P1 (76%) and Ga (23%) in the B1 line at 346 cm⁻¹. An element's sites are numbered in the structure's order.", "With a least direct gap of only 1.95 eV in r²SCAN, the Raman strengths are rough, and in our test a gap of 1.2 eV gave ZnO the wrong strongest line. They grow fast as a gap narrows, so any error in the gap shows in them, and a laser of 2.33 eV that is near the real gap, or above it, gives other strengths, by resonance.", "Polar modes are given at their transverse frequencies, with only the Raman area that is scattered within about 15 cm⁻¹ of those. Their longitudinal and oblique waves scatter at other frequencies, up to 492 cm⁻¹, and are left out of the lines, the total and the shares.", "A separate calculation of its harmonic spectrum, by frozen waves, found no imaginary mode at its own wavevectors."]}, "run_times": {"this_property": ["r²SCAN DFPT Γ-point phonons, permittivity and Born charges with their ground state (10 atoms, 80 k-points, further k-points of its own for the field's response): 35 s on 16 vCPUs (AMD EPYC).", "r²SCAN DFPT Raman tensors and χ⁽²⁾ with their ground state (10 atoms, 64 k-points, 432-point k-mesh for the density and further k-points of its own for the field's response): 2.3 min on 16 vCPUs (AMD EPYC).", "Together these used 47 vCPU-minutes."]}}